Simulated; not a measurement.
{"formula": "Y3AuO6", "space_group": "P-1", "property": "orbital make-up of the electronic states", "method": {"name": "r²SCAN, with Löwdin's projections of the states", "program": "our DFT code", "known_error": "In our tests on 61 crystals, our DFT code and VASP agreed within 0.05 eV on a centre and 1 point on a share nine times in ten, but another choice of orbitals often changes a share by 10 to 60% of itself, and typically moves a centre by 0.1 eV, or by 0.3 for an early metal's d and 0.7 for a metal's p."}, "notes": ["Our DFT code projects the states on free atoms' orbitals, made orthogonal by Löwdin's method, and our own script averages over energy, so counts and shares are approximate.", "A shell's centre is the mean energy of the middle 80% of its filled states, over all its element's atoms, and its marks are the means around their 10% and 90% points. Its count includes its share of the bonds, so a formally empty shell has one too.", "What a shell has below the lowest energy that is counted, as in the 2s bands of N, O and F, is left out, so its count can be short.", "Energies are from the valence-band top, and states are counted down to −12 eV. A shell may have gaps between its marks, so its centre is a mean and needn't be a level. Weight in a distant band can pull a mark far out, and the centre too.", "The shares of the highest filled and the lowest empty state are means over any states that are degenerate with them. Those within 0.3 eV can differ, since a flatter band nearby can outweigh that state.", "The rest of the states lies in shells that aren't named, such as most elements' outer s, or in no orbital, as between the atoms. Most metals' empty p shells aren't projected on, so their neighbours' counts and shares take in part of that weight.", "The d shell of Y is wide enough to take in part of the neighbours' states, so its weight in the filled states can be too high.", "These states are calculated without spin–orbit coupling, which would split Au 5d.", "The remaining notes are on the crystal's structure and ground state.", "In our tests on compounds of Rh, Ir, Pd, Pt or Au with oxygen or a halogen, the gap in r²SCAN was typically 30 to 50% narrower than HSE06's, which may itself be too wide."], "values": {"filled_shells": {"Y 4d": {"electrons_per_atom": 1.2, "centre_eV": -2.51, "lower_mark_eV": -4.6, "upper_mark_eV": -1.0}, "Au 5d": {"electrons_per_atom": 8.8, "centre_eV": -3.82, "lower_mark_eV": -5.8, "upper_mark_eV": -0.7}, "O 2p": {"electrons_per_atom": 4.9, "centre_eV": -2.03, "lower_mark_eV": -4.7, "upper_mark_eV": -0.5}}, "shares_within_0.3_eV_of_the_valence_band_top_percent": {"O 2p": 77, "Au 5d": 18, "Y 4d": 3, "the rest": 3}, "shares_within_0.3_eV_of_the_conduction_band_bottom_percent": {"O 2p": 42, "Au 5d": 37, "Y 4d": 11, "the rest": 10}, "shares_of_the_highest_filled_state_percent": {"O 2p": 74, "Au 5d": 23, "Y 4d": 1, "the rest": 3}, "shares_of_the_lowest_empty_state_percent": {"Au 5d": 39, "O 2p": 37, "Y 4d": 14, "the rest": 10}}, "structure": {"cell": {"a": 3.579, "b": 5.53, "c": 7.017, "alpha": 90.02, "beta": 102.73, "gamma": 91.22}, "sites": [["Y", "1a", 0, 0, 0], ["Y", "2i", 0.3888, 0.4694, 0.7357], ["Au", "1b", 0, 0, 0.5], ["O", "2i", 0.1274, 0.7985, 0.2879], ["O", "2i", 0.1641, 0.3135, 0.3931], ["O", "2i", 0.478, 0.7439, 0.9716]], "relaxed_in": "r²SCAN", "starting_structure": "a guess, made by putting other elements into another crystal's structure, and relaxing or resizing it with learned potentials"}, "ground_state": {"method": "r²SCAN", "program": "our DFT code", "energy_above_hull_meV_per_atom": 0, "magnetic_order": "none"}, "run_times": {"this_property": ["Our DFT code, r²SCAN single point with density of states (10 atoms, 140 k-points, 1,280-point k-mesh for the density of states): 24 s on 16 vCPUs (AMD EPYC)."]}}